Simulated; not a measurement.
{"formula": "Ca3Co(CN)3", "space_group": "P6_3/m", "property": "effective masses", "method": {"name": "r²SCAN without spin–orbit coupling or phonons, as the bare bands' conductivity masses, averaged over each edge's carriers at 300 K", "program": "The DFT code and BoltzTraP2 26.3.1"}, "notes": ["A carrier's mass is the harmonic mean over directions.", "The distance to the next band is the least at one k-point, among the states within 0.1 eV of the edge.", "Coordinates of k are in the reciprocal axes of the conventional cell.", "The remaining notes are on the crystal's structure and ground state.", "The gap in r²SCAN is typically 20 to 30% too narrow, by our tests."], "caution": "Some of these results are doubtful; see the notes after them.", "values": {"electron_mass_mₑ": 0.91, "electron_masses_by_direction_mₑ": {"in the ab plane": 0.77, "along c": 1.4}, "electron_density_of_states_mass_mₑ": 0.93, "effective_density_of_conduction_states_at_300_K_per_cm3": 2.2e+19, "conduction_bottom_at": "Γ", "distance_to_the_next_conduction_band_eV": 0.66, "hole_mass_mₑ": 4.0, "hole_masses_by_direction_mₑ": {"in the ab plane": 4.0, "along c": 4.1}, "hole_density_of_states_mass_mₑ": 13, "effective_density_of_valence_states_at_300_K_per_cm3": 1.1e+21, "valence_top_at": "near k = (0.3, 0.3, 0.26)", "distance_to_the_next_valence_band_eV": 0.0}, "structure": {"cell": {"a": 8.342, "c": 5.039}, "sites": [["Ca", "6h", 0.3622, 0.0591, 0.25], ["Co", "2c", "1/3", "2/3", 0.25], ["C", "6h", 0.1417, 0.6953, 0.25], ["N", "6h", 0.0161, 0.7328, 0.25]], "relaxed_in": "r²SCAN", "starting_structure": "a guess, made by putting other elements into another crystal's structure, and relaxing or resizing it with learned potentials"}, "ground_state": {"method": "r²SCAN", "program": "dft", "energy_above_hull_meV_per_atom": 0, "magnetic_order": "none"}, "notes_on_the_results": {"on_the_method": {"known_error": "We have no test on bands as narrow as its holes', whose masses depend strongly on the functional, and whose real carriers often hop as small polarons."}}, "run_times": {"this_property": ["r²SCAN single point with band energies, 2 runs (20 atoms, 45 k-points): 13 s (bands at 1 k-point) and 16 s (bands at 25 k-points) on 4 vCPUs (AMD EPYC).", "r²SCAN single point with band energies, 4 runs (20 atoms, 45 k-points): from 12 s (bands at 177 k-points) to 25 s (bands at 320 k-points) on 16 vCPUs (AMD EPYC), summing to 66 s.", "BoltzTraP2, band interpolation and Boltzmann transport (20 atoms, 3 bands, 417 irreducible k-points): 3 s on 4 vCPUs (AMD EPYC).", "Together these used 20 vCPU-minutes."]}}